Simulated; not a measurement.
{"material": "Pnma Ca₂SiO₄(100) on R-3m TlErS₂(0001)", "family": "junctions of semiconductors and insulators", "design": {"substrate": "TlErS2", "film": "Ca2SiO4", "fit": 1}, "method": "One abrupt interface between two stoichiometric slabs in vacuum, at 0 K, with the film strained to the substrate. Indices are on the axes of each space group's standard setting. Each crystal was relaxed beforehand in r²SCAN+rVV10 in VASP. The learned potential PET-MAD ranked its faces and endings, and with D3 chose the arrangement, and but for magnetic metals and some other magnets set the film's thinning and inner displacements and each slab's far face, which DFT holds as they are. r²SCAN+rVV10 in our DFT code (PAW, 480 eV, dipole correction) relaxed up to 6 Å on each side of the interface, and the same atoms of each slab alone, for up to three pairs of endings. The values are those of the pair with the highest work of separation less the cost of its two cuts, which is the potential's less what the bare slabs gain in DFT. Band edges are those of the unstrained bulk crystals in HSE06, plus any spin–orbit shift from r²SCAN in VASP, lined up by the atoms' potentials in each slab's middle, and followed to the interface along any field there.", "check_against_measurements": {"summary": "The valence offsets were compared with published measurements on 103 pairs, whatever face was measured, and the conduction offsets on 40, many of them derived from measured gaps. They were 0.91 and 0.93 eV off (root mean square). Half of the valence offsets were within 0.38 eV, but 19 missed by over 1 eV, and the worst by 3.9 eV. Sorted afterwards, those with a face that is said to be made neutral by a partly filled plane, or with a warning of a field, did no better than predicting no change, and those with a gap of over 6 eV were about 1.2 eV off. The work and the dipole are unchecked. About a fifth of the library was added after this comparison: most of its magnets, ordered alloys and semimetals, every crystal of over 24 atoms, and those with Pr, Nd or a noble gas.", "properties": {"valence offset": {"bar": "missed, with a mean error in a change of 0.92 eV, against a bar of 0.35 and 1.76 for predicting no change", "least_change_taken_as_resolved": "0.95 eV"}, "conduction offset": {"bar": "missed, with a mean error in a change of 0.70 eV, against a bar of 0.35 and 1.42 for predicting no change", "least_change_taken_as_resolved": "0.95 eV"}}}, "known_limit": "Where our DFT code holds a lanthanide's 4f shell in the core, it uses pslibrary's PAW files with an added f projector. That projector was set by agreement with VASP, so a repeat in VASP isn't wholly independent.", "warnings": ["The 4f electrons of Er are held in the core, as for a trivalent atom, by pslibrary's PAW files with an added f projector that was set by agreement with VASP.", "Only those faces of Ca₂SiO₄ that have small cells were tried, so it may have one of lower energy.", "Nothing tests how far the two crystals would react in time, or whether this interface could be grown. Other faces, endings or oxygen contents can give very different values."], "caution": "Some of these results are doubtful; see the notes after them.", "substrate": {"formula": "TlErS2", "space_group": "R-3m", "lattice_lengths_A": [3.945, 3.945, 22.409], "face": "(0001)", "cells_in_the_ending": 2, "outer_planes_before_relaxing": "Tl, S₂ at 2.3 Å", "on_the_relaxed_bare_face": "each element's outermost atom lies at a depth of 0.0 Å for Tl, 1.8 Å for S and 3.3 Å for Er", "hse06_gap_eV": 1.81, "r2scan_rvv10_gap_without_spin_orbit_coupling_eV": 1.59, "spin_orbit_coupling_included": true, "bare_ionisation_energy_eV": 4.16, "bare_electron_affinity_eV": 2.35}, "film": {"formula": "Ca2SiO4", "space_group": "Pnma", "lattice_lengths_A": [11.174, 6.745, 5.072], "face": "(100)", "cells_in_the_ending": 1, "outer_planes_before_relaxing": "Ca, O₂ at 0.6 Å, SiO at 1.4 Å, O at 2.0 Å", "on_the_relaxed_bare_face": "each element's outermost atom lies at a depth of 0.0 Å for Ca, 0.2 Å for O and 1.0 Å for Si", "note": "The lattice lengths are the unstrained crystal's, and the bare levels the strained film's.", "hse06_gap_eV": 5.93, "r2scan_rvv10_gap_without_spin_orbit_coupling_eV": 4.7, "spin_orbit_coupling_included": false, "bare_ionisation_energy_eV": 5.84, "bare_electron_affinity_eV": -0.09}, "fit": "3 cells of Ca₂SiO₄(100) on 8 of TlErS₂(0001), with [010] along [1-100], in 107.8 Å² and 264 atoms; the film is strained by +3.7% and +1.3% in the plane and −2.5% along its normal", "values": {"valence_offset_eV": -2.54, "conduction_offset_eV": 1.58, "work_of_separation_J_per_m2": 0.52, "shortest_distance_across_A": 2.57, "interface_dipole_eV": -0.86, "alignment": "straddling (type I), with the lower conduction edge in TlErS₂ and the higher valence edge in TlErS₂"}, "standard_errors": {}, "definitions": {"valence_offset_eV": "The film's valence edge less the substrate's.", "conduction_offset_eV": "The film's conduction edge less the substrate's.", "work_of_separation_J_per_m2": "The energy to part the interface into two relaxed slabs, with the film still strained.", "shortest_distance_across_A": "The shortest distance between an atom of the substrate and one of the film.", "interface_dipole_eV": "How far joining raises the film's levels against the substrate's, from where a common vacuum level puts them."}, "search": ["the learned potential PET-MAD, with D3's dispersion, relaxed 32 placings, and has a work of separation of 0.55 J/m² for this one", "TlErS₂(0001) is made neutral by a partly filled outer plane, and ends, before relaxing and in 2 cells of its face, in Tl, S₂ at 2.3 Å", "Ca₂SiO₄ ends, before relaxing and in one cell of its face, in Ca, O₂ at 0.6 Å, SiO at 1.4 Å, O at 2.0 Å", "the potential has no spin, and was given Y in place of Er"], "other_endings": [], "bonding": "shortest distance across 2.57 Å (O–Tl, the film's atom first); contacts within 1.17 times their covalent radii and 0.7 Å of both atoms' shortest: Si–Tl 0.9 per nm² at 2.97 Å, Ca–S 1.9 per nm² at 3.26–3.27 Å", "structure": {"cell_A": [[-5.918, -3.417, 0.0], [7.891, -13.667, 0.0], [0.0, 0.0, 57.6]], "symbols": "Tl S S Er Er S S Tl Tl S S Er Er S S Tl Tl S S Er Er S S Tl Tl S S Er Er S S Tl Tl S S Er Er S S Tl Tl S S Er Er S S Tl Tl S S Er Er S S Tl Tl S S Er Er S S Tl Tl S S Er Er S S Tl Tl S S Er Er S S Tl Tl S S Er Er S S Tl Tl S S Er Er S S Tl Ca O O Si O O Ca Ca O O Si O O Ca Ca O O Si O O Ca Ca O O Si O O Ca Ca O O Si O O Ca Ca O O Si O O Ca Ca O O Si O O Ca Ca O O Si O O Ca Ca O O Si O O Ca Ca O O Si O O Ca Ca O O Si O O Ca Ca O O Si O O Ca Ca O O Si O O Ca Ca O O Si O O Ca Ca O O Si O O Ca Ca O O Si O O Ca Ca O O Si O O Ca Ca O O Si O O Ca Ca O O Si O O Ca Ca O O Si O O Ca Ca O O Si O O Ca Ca O O Si O O Ca Ca O O Si O O Ca Ca O O Si O O Ca", "substrate_atoms": 96, "positions_from_the_learned_potential_A": [[1.88, -10.3, 7.04], [0.02, -11.37, 8.97], [3.91, -11.41, 8.91], [3.96, -9.1, 10.41], [1.96, -12.53, 10.49], [2.0, -10.23, 11.98], [5.89, -10.26, 11.96], [3.95, -11.39, 14.21], [-0.0, -11.39, 14.21], [1.97, -12.53, 16.47], [3.95, -9.11, 16.47], [5.92, -10.25, 17.94], [1.97, -10.25, 17.94], [3.95, -11.39, 19.42], [-0.0, -11.39, 19.42], [3.95, -9.11, 21.68], [1.97, -12.53, 21.68], [2.05, -10.29, 23.87], [5.94, -10.36, 23.91], [-0.01, -11.46, 25.29], [3.96, -11.41, 25.53], [3.99, -9.08, 26.94], [1.88, -12.46, 26.96], [1.67, -9.96, 28.74], [-0.09, -6.88, 7.04], [-1.95, -7.95, 8.97], [1.94, -7.99, 8.91], [1.99, -5.68, 10.41], [-0.02, -9.12, 10.49], [0.03, -6.81, 11.98], [3.91, -6.85, 11.96], [1.97, -7.97, 14.21], [-1.97, -7.97, 14.21], [-0.0, -9.11, 16.47], [1.97, -5.69, 16.47], [3.95, -6.83, 17.94], [-0.0, -6.83, 17.94], [1.97, -7.97, 19.42], [-1.97, -7.97, 19.42], [1.97, -5.69, 21.68], [-0.0, -9.11, 21.68], [0.04, -6.74, 23.87], [3.91, -6.87, 23.76], [-2.01, -7.97, 25.21], [2.01, -7.99, 25.35], [2.06, -5.68, 26.96], [-0.1, -9.15, 26.55], [-0.02, -7.1, 28.51], [-2.07, -3.47, 7.04], [-3.92, -4.54, 8.97], [-0.04, -4.57, 8.91], [0.01, -2.27, 10.41], [-1.99, -5.7, 10.49], [-1.94, -3.39, 11.98], [1.94, -3.43, 11.96], [-0.0, -4.56, 14.21], [-3.95, -4.56, 14.21], [-1.97, -5.69, 16.47], [-0.0, -2.28, 16.47], [1.97, -3.42, 17.94], [-1.97, -3.42, 17.94], [-0.0, -4.56, 19.42], [-3.95, -4.56, 19.42], [-0.0, -2.28, 21.68], [-1.97, -5.69, 21.68], [-1.96, -3.36, 24.04], [1.89, -3.34, 23.88], [-3.97, -4.53, 25.49], [0.03, -4.52, 25.49], [0.05, -2.26, 27.18], [-1.96, -5.79, 26.84], [-1.89, -3.78, 28.92], [3.85, -13.72, 7.04], [2.0, -14.79, 8.97], [5.88, -14.82, 8.91], [5.93, -12.52, 10.41], [3.93, -15.95, 10.49], [3.98, -13.64, 11.98], [7.86, -13.68, 11.96], [5.92, -14.81, 14.21], [1.97, -14.81, 14.21], [3.95, -15.94, 16.47], [5.92, -12.53, 16.47], [7.89, -13.67, 17.94], [3.95, -13.67, 17.94], [5.92, -14.81, 19.42], [1.97, -14.81, 19.42], [5.92, -12.53, 21.68], [3.95, -15.94, 21.68], [3.97, -13.7, 24.05], [7.86, -13.66, 24.03], [1.97, -14.81, 25.55], [5.93, -14.78, 25.63], [5.93, -12.47, 27.17], [-3.95, -2.32, 27.07], [3.82, -13.73, 29.06], [1.03, -9.08, 50.56], [-1.09, -9.49, 50.27], [2.45, -7.45, 50.27], [3.92, -7.25, 49.56], [4.72, -8.63, 49.27], [1.77, -10.37, 49.01], [1.38, -6.14, 48.56], [-1.69, -7.92, 48.56], [3.53, -6.58, 48.08], [0.58, -8.31, 47.7], [1.39, -9.71, 47.5], [0.59, -10.93, 46.76], [2.85, -9.62, 46.76], [4.19, -7.72, 46.26], [-0.07, -7.16, 45.55], [-1.4, -9.08, 44.96], [2.24, -6.97, 44.97], [3.05, -5.74, 44.22], [4.85, -8.88, 44.15], [1.96, -10.71, 43.61], [2.69, -8.53, 43.17], [-0.27, -10.24, 43.17], [3.41, -6.36, 42.73], [0.52, -8.18, 42.19], [2.32, -11.33, 42.12], [0.85, -11.4, 41.37], [3.13, -10.1, 41.37], [5.45, -9.9, 40.79], [1.17, -9.33, 40.1], [-1.14, -9.53, 39.52], [2.49, -7.41, 39.52], [3.97, -7.34, 38.78], [4.8, -8.75, 38.7], [1.76, -10.34, 38.17], [1.37, -6.25, 37.72], [-1.59, -7.96, 37.73], [3.61, -6.72, 37.28], [0.57, -8.31, 36.75], [1.4, -9.73, 36.67], [0.6, -10.96, 35.93], [2.88, -9.65, 35.93], [4.2, -7.73, 35.34], [-0.07, -7.19, 34.66], [-1.41, -9.08, 34.05], [2.24, -6.97, 34.05], [3.04, -5.73, 33.31], [4.85, -8.86, 33.22], [1.89, -10.59, 32.81], [2.65, -8.51, 32.29], [-0.28, -10.19, 32.28], [3.38, -6.33, 31.78], [0.47, -8.09, 31.6], [2.35, -11.37, 31.43], [0.93, -11.62, 30.63], [3.33, -10.28, 30.66], [5.46, -9.89, 29.93], [3.66, -13.64, 50.56], [1.54, -14.05, 50.27], [5.08, -12.01, 50.27], [6.55, -11.81, 49.56], [7.35, -13.19, 49.27], [4.4, -14.92, 49.01], [4.01, -10.7, 48.56], [0.94, -12.47, 48.56], [6.16, -11.14, 48.08], [3.21, -12.86, 47.7], [4.02, -14.27, 47.5], [3.22, -15.48, 46.76], [5.48, -14.18, 46.76], [6.82, -12.28, 46.26], [2.56, -11.72, 45.55], [1.23, -13.64, 44.96], [4.87, -11.52, 44.97], [5.68, -10.3, 44.22], [7.48, -13.44, 44.15], [4.59, -15.27, 43.61], [5.32, -13.09, 43.17], [2.36, -14.8, 43.17], [6.04, -10.91, 42.73], [3.15, -12.74, 42.19], [-2.94, -2.21, 42.12], [3.48, -15.95, 41.37], [5.76, -14.65, 41.37], [0.19, -0.79, 40.79], [3.8, -13.89, 40.1], [1.49, -14.08, 39.52], [5.12, -11.97, 39.52], [6.6, -11.9, 38.78], [7.43, -13.31, 38.7], [4.39, -14.9, 38.17], [4.0, -10.81, 37.72], [1.04, -12.52, 37.73], [6.24, -11.28, 37.28], [3.2, -12.87, 36.75], [4.03, -14.28, 36.67], [3.23, -15.51, 35.93], [5.51, -14.21, 35.93], [6.83, -12.29, 35.34], [2.55, -11.73, 34.65], [1.2, -13.61, 34.09], [4.86, -11.49, 34.08], [5.66, -10.27, 33.33], [7.47, -13.42, 33.28], [4.54, -15.15, 32.84], [5.3, -13.07, 32.39], [2.36, -14.78, 32.39], [6.05, -10.92, 31.82], [3.13, -12.74, 31.78], [-2.96, -2.19, 31.41], [3.49, -16.09, 30.65], [5.85, -14.74, 30.62], [0.12, -0.68, 29.95], [-1.6, -4.53, 50.56], [-3.72, -4.94, 50.27], [-0.18, -2.9, 50.27], [1.29, -2.7, 49.56], [2.09, -4.08, 49.27], [-0.86, -5.81, 49.01], [-1.25, -1.59, 48.56], [-4.32, -3.36, 48.56], [0.9, -2.02, 48.08], [-2.05, -3.75, 47.7], [-1.24, -5.16, 47.5], [-2.04, -6.37, 46.76], [0.22, -5.07, 46.76], [1.56, -3.17, 46.26], [-2.7, -2.61, 45.55], [-4.03, -4.53, 44.96], [-0.39, -2.41, 44.97], [0.42, -1.19, 44.22], [2.22, -4.33, 44.15], [-0.67, -6.16, 43.61], [0.05, -3.98, 43.17], [-2.9, -5.69, 43.17], [0.78, -1.8, 42.73], [-2.11, -3.63, 42.19], [-0.31, -6.77, 42.12], [-1.78, -6.84, 41.37], [0.5, -5.54, 41.37], [2.82, -5.35, 40.79], [-1.46, -4.78, 40.1], [-3.77, -4.97, 39.52], [-0.14, -2.86, 39.52], [1.34, -2.78, 38.78], [2.17, -4.2, 38.7], [-0.87, -5.79, 38.17], [-1.26, -1.7, 37.72], [-4.22, -3.41, 37.73], [0.98, -2.17, 37.28], [-2.06, -3.76, 36.75], [-1.23, -5.17, 36.67], [-2.03, -6.4, 35.93], [0.25, -5.1, 35.93], [1.57, -3.18, 35.34], [-2.7, -2.63, 34.66], [-4.06, -4.51, 34.09], [-0.39, -2.39, 34.1], [0.4, -1.17, 33.34], [2.22, -4.32, 33.25], [-0.75, -6.03, 32.87], [-0.0, -3.94, 32.38], [-2.93, -5.63, 32.36], [0.74, -1.77, 31.82], [-2.16, -3.57, 31.72], [-0.35, -6.7, 31.41], [-1.82, -6.91, 30.66], [0.55, -5.51, 30.69], [2.67, -5.13, 30.04]], "relaxed_positions_A": [[1.88, -10.3, 7.04], [0.02, -11.37, 8.97], [3.91, -11.41, 8.91], [3.96, -9.1, 10.41], [1.96, -12.53, 10.49], [2.0, -10.23, 11.98], [5.89, -10.26, 11.96], [3.95, -11.39, 14.21], [0.0, -11.39, 14.21], [1.97, -12.53, 16.47], [3.95, -9.11, 16.47], [5.92, -10.25, 17.94], [1.97, -10.25, 17.94], [3.95, -11.39, 19.42], [0.0, -11.39, 19.42], [3.95, -9.11, 21.68], [1.97, -12.53, 21.68], [2.04, -10.29, 23.9], [5.93, -10.35, 23.95], [-0.0, -11.46, 25.29], [3.95, -11.4, 25.53], [3.98, -9.07, 26.91], [1.88, -12.46, 26.92], [1.66, -9.91, 28.74], [-0.09, -6.88, 7.04], [-1.95, -7.95, 8.97], [1.94, -7.99, 8.91], [1.99, -5.68, 10.41], [-0.02, -9.12, 10.49], [0.03, -6.81, 11.98], [3.91, -6.85, 11.96], [1.97, -7.97, 14.21], [-1.97, -7.97, 14.21], [0.0, -9.11, 16.47], [1.97, -5.69, 16.47], [3.95, -6.83, 17.94], [0.0, -6.83, 17.94], [1.97, -7.97, 19.42], [-1.97, -7.97, 19.42], [1.97, -5.69, 21.68], [0.0, -9.11, 21.68], [0.03, -6.75, 23.88], [3.91, -6.87, 23.79], [-2.01, -7.97, 25.2], [2.01, -7.99, 25.34], [2.05, -5.67, 26.89], [-0.1, -9.14, 26.51], [-0.04, -7.06, 28.49], [-2.07, -3.47, 7.04], [-3.92, -4.54, 8.97], [-0.04, -4.57, 8.91], [0.01, -2.27, 10.41], [-1.99, -5.7, 10.49], [-1.94, -3.39, 11.98], [1.94, -3.43, 11.96], [0.0, -4.56, 14.21], [-3.95, -4.56, 14.21], [-1.97, -5.69, 16.47], [0.0, -2.28, 16.47], [1.97, -3.42, 17.94], [-1.97, -3.42, 17.94], [0.0, -4.56, 19.42], [-3.95, -4.56, 19.42], [0.0, -2.28, 21.68], [-1.97, -5.69, 21.68], [-1.97, -3.35, 24.03], [1.89, -3.34, 23.9], [-3.97, -4.51, 25.44], [0.02, -4.51, 25.45], [0.05, -2.25, 27.09], [-1.97, -5.78, 26.77], [-1.87, -3.77, 28.87], [3.85, -13.72, 7.04], [2.0, -14.79, 8.97], [5.88, -14.82, 8.91], [5.93, -12.52, 10.41], [3.93, -15.95, 10.49], [3.98, -13.64, 11.98], [7.86, -13.68, 11.96], [5.92, -14.81, 14.21], [1.97, -14.81, 14.21], [3.95, -15.94, 16.47], [5.92, -12.53, 16.47], [7.89, -13.67, 17.94], [3.95, -13.67, 17.94], [5.92, -14.81, 19.42], [1.97, -14.81, 19.42], [5.92, -12.53, 21.68], [3.95, -15.94, 21.68], [3.96, -13.69, 24.07], [7.86, -13.65, 24.04], [1.96, -14.8, 25.54], [5.92, -14.77, 25.59], [5.93, -12.48, 27.11], [-3.94, -2.32, 27.02], [3.81, -13.75, 29.04], [1.03, -9.09, 50.55], [-1.09, -9.5, 50.27], [2.45, -7.46, 50.27], [3.92, -7.26, 49.56], [4.72, -8.64, 49.27], [1.77, -10.37, 49.01], [1.38, -6.15, 48.56], [-1.69, -7.92, 48.55], [3.53, -6.59, 48.08], [0.58, -8.31, 47.69], [1.39, -9.72, 47.5], [0.59, -10.93, 46.76], [2.85, -9.63, 46.76], [4.19, -7.73, 46.25], [-0.07, -7.17, 45.55], [-1.39, -9.09, 44.96], [2.24, -6.97, 44.97], [3.05, -5.75, 44.22], [4.85, -8.89, 44.14], [1.96, -10.72, 43.61], [2.69, -8.54, 43.17], [-0.27, -10.25, 43.17], [3.41, -6.36, 42.72], [0.52, -8.19, 42.19], [2.33, -11.33, 42.11], [0.85, -11.4, 41.37], [3.13, -10.1, 41.37], [5.45, -9.91, 40.79], [1.17, -9.34, 40.1], [-1.14, -9.53, 39.52], [2.5, -7.42, 39.51], [3.97, -7.35, 38.77], [4.8, -8.76, 38.69], [1.77, -10.35, 38.16], [1.37, -6.26, 37.72], [-1.58, -7.97, 37.72], [3.61, -6.73, 37.28], [0.58, -8.32, 36.74], [1.4, -9.73, 36.67], [0.6, -10.96, 35.92], [2.88, -9.66, 35.92], [4.2, -7.74, 35.34], [-0.06, -7.2, 34.66], [-1.41, -9.08, 34.05], [2.25, -6.97, 34.05], [3.04, -5.74, 33.31], [4.86, -8.87, 33.21], [1.9, -10.6, 32.81], [2.65, -8.52, 32.3], [-0.27, -10.2, 32.28], [3.39, -6.35, 31.78], [0.47, -8.11, 31.62], [2.36, -11.37, 31.42], [0.92, -11.61, 30.62], [3.33, -10.27, 30.66], [5.46, -9.87, 29.93], [3.66, -13.64, 50.55], [1.54, -14.06, 50.27], [5.08, -12.01, 50.27], [6.55, -11.81, 49.56], [7.35, -13.2, 49.27], [4.4, -14.93, 49.01], [4.01, -10.7, 48.56], [0.94, -12.48, 48.55], [6.16, -11.14, 48.08], [3.21, -12.87, 47.69], [4.03, -14.27, 47.5], [3.22, -15.49, 46.76], [5.48, -14.18, 46.76], [6.82, -12.28, 46.25], [2.56, -11.72, 45.55], [1.24, -13.65, 44.96], [4.87, -11.53, 44.97], [5.68, -10.3, 44.22], [7.48, -13.45, 44.14], [4.59, -15.27, 43.61], [5.32, -13.1, 43.17], [2.36, -14.8, 43.17], [6.04, -10.92, 42.72], [3.15, -12.74, 42.19], [-2.93, -2.22, 42.11], [3.48, -15.96, 41.37], [5.76, -14.66, 41.37], [0.19, -0.8, 40.79], [3.8, -13.9, 40.1], [1.49, -14.09, 39.52], [5.13, -11.97, 39.51], [6.6, -11.9, 38.77], [7.43, -13.31, 38.69], [4.4, -14.9, 38.16], [4.0, -10.82, 37.72], [1.05, -12.53, 37.72], [6.24, -11.28, 37.28], [3.21, -12.87, 36.74], [4.03, -14.29, 36.67], [3.23, -15.52, 35.92], [5.51, -14.21, 35.92], [6.83, -12.29, 35.34], [2.56, -11.74, 34.64], [1.2, -13.62, 34.08], [4.87, -11.5, 34.07], [5.67, -10.28, 33.31], [7.48, -13.43, 33.26], [4.54, -15.15, 32.83], [5.3, -13.08, 32.37], [2.36, -14.79, 32.38], [6.05, -10.93, 31.8], [3.13, -12.75, 31.76], [-2.96, -2.2, 31.4], [3.48, -16.09, 30.64], [5.85, -14.74, 30.61], [0.11, -0.67, 29.95], [-1.6, -4.53, 50.55], [-3.72, -4.94, 50.27], [-0.18, -2.9, 50.27], [1.29, -2.7, 49.56], [2.09, -4.08, 49.27], [-0.86, -5.82, 49.01], [-1.25, -1.59, 48.56], [-4.32, -3.37, 48.55], [0.9, -2.03, 48.08], [-2.05, -3.76, 47.69], [-1.24, -5.16, 47.5], [-2.04, -6.38, 46.76], [0.22, -5.07, 46.76], [1.56, -3.17, 46.25], [-2.7, -2.61, 45.55], [-4.03, -4.53, 44.96], [-0.39, -2.42, 44.97], [0.42, -1.19, 44.22], [2.22, -4.33, 44.14], [-0.67, -6.16, 43.61], [0.06, -3.98, 43.17], [-2.9, -5.69, 43.17], [0.78, -1.81, 42.72], [-2.11, -3.63, 42.19], [-0.3, -6.78, 42.11], [-1.78, -6.85, 41.37], [0.5, -5.55, 41.37], [2.82, -5.35, 40.79], [-1.46, -4.78, 40.1], [-3.77, -4.98, 39.52], [-0.13, -2.86, 39.51], [1.34, -2.79, 38.77], [2.17, -4.2, 38.69], [-0.86, -5.79, 38.16], [-1.26, -1.7, 37.72], [-4.21, -3.41, 37.72], [0.98, -2.17, 37.28], [-2.05, -3.76, 36.74], [-1.23, -5.18, 36.67], [-2.03, -6.41, 35.92], [0.25, -5.1, 35.92], [1.57, -3.18, 35.34], [-2.7, -2.63, 34.65], [-4.06, -4.51, 34.08], [-0.39, -2.4, 34.09], [0.4, -1.17, 33.33], [2.22, -4.33, 33.23], [-0.75, -6.04, 32.86], [-0.0, -3.95, 32.37], [-2.92, -5.64, 32.34], [0.74, -1.78, 31.8], [-2.16, -3.57, 31.7], [-0.35, -6.72, 31.42], [-1.81, -6.93, 30.66], [0.56, -5.53, 30.69], [2.68, -5.15, 30.05]], "largest_force_eV_per_A": 0.013}, "notes_on_the_results": {"warnings": ["TlErS₂'s bare levels, and so the dipole, are those of its partly filled plane, and may be far from a real surface's. So may the line-up, where the crystals hardly bond."]}, "run_times": ["structure search with the learned potential PET-MAD and D3 (264 atoms): 475 s on 16 vCPUs (AMD EPYC).", "r²SCAN+rVV10 potentials and edges of a bulk crystal in our DFT code, 2 runs (4 to 28 atoms): 5 to 15 s each on 16 vCPUs (AMD EPYC).", "HSE06 band edges of a bulk crystal in our DFT code (4 atoms): 23 s on 16 vCPUs (AMD EPYC).", "HSE06 band edges of a bulk crystal in our DFT code (28 atoms): 21 s on 60 vCPUs (AMD EPYC).", "r²SCAN+rVV10 relaxation of a slab in our DFT code, 3 runs (96 to 264 atoms): 96 to 1,061 s each on 16 vCPUs (AMD EPYC).", "r²SCAN+rVV10 single point of a slab in our DFT code (264 atoms): 360 s on 60 vCPUs (Intel Xeon).", "r²SCAN+rVV10 single point of a slab in our DFT code, 2 runs (96 to 168 atoms): 52 to 166 s each on 16 vCPUs (AMD EPYC)."]}